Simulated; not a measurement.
{"film": "amorphous In–Ga–Zn oxide (In:Ga:Zn = 4:2:3)", "defect": "one H in an oxygen vacancy", "series": "Single H atoms in oxygen vacancies in amorphous In–Ga–Zn oxide (In:Ga:Zn = 4:2:3), from site to site", "method": "Plane-wave PAW DFT in our DFT code, at the one k-point (¼, ¼, ¼) and at the film's own fixed lattice. r²SCAN found the structures, with the middle of a smooth cutoff at 330 eV in the searches and then at 540 eV. HSE06, DD-PBE0 and HISS are single points at those structures, at 510 eV. DD-PBE0 has 1/ε∞ = 0.267 of exact exchange, by the film's calculated ε∞, and HISS is a double range-separated hybrid. An even number of electrons was relaxed without spin, and then tested for a lower magnetic state in r²SCAN, but in the hybrids only at saddles with a narrow gap. \"HSE06, relaxed\" is no single point, but has each structure converged again in HSE06. At each charge DFT relaxed starting structures about the site, and for a full shell that stayed there a learned potential proposed more. The lowest form at the site was taken, which needn't be the lowest in the cell. Where hops were searched, it then settled, step by step, into any lower minimum that it reaches with its electrons kept, either over less than 0.2 eV or, if that minimum is no hop away, by a way no higher than its lowest hop. Values are for the settled form unless they say otherwise. Only forms with the H on metal were searched, and a hydroxyl beside trapped electrons may lie lower. Further electrons count as the defect's if a metal within 4.2 Å of the H has a good share of them, so their trap may be a new bond beside it. Some starts at −1 moved metals or an O by 1 to 3 Å to make room for one, and how fast such a form arises is unknown. The learned potential followed up only the first round of those starts, and only where that gave a new or lower form. A hop moves an O or H by over 1.5 Å to another site, or changes what an H is bonded to. It keeps any trapped electrons at every minimum and saddle on its way, and in r²SCAN has a barrier back of at least 0.15 eV. Its barrier is r²SCAN's highest saddle over the start, with no zero-point energy or correction for images. Where it has several, those within 0.1 eV of that one were tested too, and some lower ones, as where its prefactor is large. Its rate adds the waiting time over any of them that lengthens the wait by a quarter or more in some method. An untested one may still be the slowest. A rate is along that one way, and counts no time in any minimum but the start. A hop's end may fall further. A single hop may be undone, so these aren't the activation energies of diffusion. Climbing-image nudged elastic bands (NEBs) ran towards the likeliest neighbouring minima. A saddle was sought at each hump, and any that converged was relaxed down both sides, until saddles, or NEBs with no hump, joined the two ends, or a few rounds had run. The lowest hops found are given, with each sort of end in turn. Rates are from harmonic transition-state theory with quantum modes and no thermal expansion, times Skodje and Truhlar's tunnelling factor for a parabolic barrier. A prefactor is one saddle's rate divided by exp(−barrier/kT), so it includes the zero-point energy, which the barrier leaves out. Every method's rate has r²SCAN's prefactor, in which any other mode within 15 cm⁻¹ of zero counts as 15. The modes are the whole cell's, at the lower cutoff. Structures and charges are r²SCAN's. In, Ga and Zn count as bonded to O within 2.65, 2.35 and 2.5 Å, and to H within 2.45, 2.2 and 2.25. A bond to O is broken or made if it passes that by 0.15 Å on both sides. Coordinates are in Å from the O, the vacant site, the H or the middle of two H.", "film's_making": "The film is modelled by 6 cubic, periodic and stoichiometric cells of 168 atoms, with no surface and no hydrogen of their own. A learned potential cooled each from a melt, at 10 K/ps from 1,900 to 700 K, at no pressure. 2 more of this film's cells were dropped for beginning to crystallise. r²SCAN relaxed the cells to zero pressure, though a cube keeps a shear stress of about 1 GPa, and aged them: it put a vacancy (neutral, and +2) or a proton at each O, or a hydride beside each metal atom, relaxed, undid that and relaxed again, and kept any form that was over 0.04 eV lower with no O–O or metal–metal bond. A wider search can still find lower ones. A sputtered or ALD film isn't made so, and its structure may differ.", "known_errors": "At 34 sites r²SCAN's search was repeated with twice the effort and another seed. Of their 50 lowest barriers, 37 stayed within 0.05 eV. The rest moved by a median of 24%, and three several-fold, mostly as the defect began in another form. At the full cutoff and with opposite finite differences, 12 hops' r²SCAN prefactors moved by 0.08 of a decade (root mean square; 20%), but the harmonic approximation itself wasn't tested. Converged again in cells eight times as large, in r²SCAN at the lower cutoff, 61 barriers moved by 0.10 eV (root mean square; 12% of their mean), and most where the defect rearranges the film widely. Nine more had saddles whose filled level lay over r²SCAN's conduction edge or within 0.3 eV of it, and at least four of those ionised. Even with their electrons kept at the defect, the nine fell by 25% on average (17% in HSE06 at those structures), and two by over 75%. At the same structures, 31 r²SCAN barriers differed in VASP by 0.05 eV (root mean square; 6%). Against the RPA at the same structures, 36 barriers of defects with H were on average 12% lower in r²SCAN, and 7 to 8% in HSE06 and DD-PBE0, while HISS's scattered by 12%. For 24 of bare vacancies, the root mean square difference was 5% in HSE06 and DD-PBE0, 10% in r²SCAN and 14% in HISS.", "lab_check": "We found no measured barrier or rate that is known to be this defect's, so these values are unchecked. Models of films' anneals and transistors' drift that were built on like calculations have missed their tests against measurements.", "cell": {"atoms": "In32 Ga16 Zn24 O96", "side_Å": 12.96, "film's_density_g/cm³": 6.04}, "site": "cell 4, site 127 (In3Zn), an O that was chosen at random, apart from its cell's others", "charges": [{"charge": "+1", "start": {"vacant_O_site_in_the_perfect_film": {"its_metals_(and_how_many_O_each_has)": "Zn at 2.08 Å (5 O), In at 2.11 Å (6 O), In at 2.18 Å (6 O), In at 2.21 Å (6 O)", "Bader_charge_e": -1.29, "electron's_potential_energy_over_the_mean_at_O_eV": 0.21}, "hydrogen_is": "H on metal", "hydrogen": [{"nearest_O_Å": 2.628, "its_metals": "In at 1.92 Å (5 O), In at 2.28 Å (5 O), In at 2.34 Å (5 O)", "Bader_charge_e": -0.5}]}, "search": "36 relaxations at neighbouring places, 19 NEBs and 29 saddles", "ionising": "It can give electrons to the conduction band, as it becomes a hydroxyl. In r²SCAN the lowest such way found has its top 1.43 eV over the start. That is only an upper bound, and has no rate, since the band lies well over its true edge at this k-point.", "hops": [{"hop": "H moves among the metals", "saddles_on_the_way": 2, "H_moves_Å": [3.44], "film's_change": {"furthest_move": "O by 1.71 Å", "move_over_0.5_Å": "3 O", "bonds_broken": "2 In–O, 1 Ga–O and 1 Zn–O", "bonds_made": "2 In–O and 1 Zn–O"}, "saddle": {"its_unstable_mode_moves_most": "H", "hydrogen": [{"nearest_O_Å": 2.271, "its_metals": "Zn at 1.73 Å (3 O), In at 1.91 Å (5 O)", "Bader_charge_e": -0.39}], "atoms_within_3.5_Å_of_the_moving_H_xyz": "H 0.00 0.00 0.00; Zn -0.04 0.24 -1.71; In 0.04 -1.84 0.49; O 0.84 2.06 0.45; O -0.75 -1.64 -1.62; O 1.84 -1.19 1.44; In 1.46 0.84 2.10; Zn -0.91 2.83 0.32; O -2.51 1.72 0.28; O -0.60 1.06 2.82; O -1.42 1.52 -2.44; Zn -2.64 0.88 2.01", "imaginary_wavenumber_cm⁻¹": 98}, "end": {"hydrogen_is": "H on metal", "hydrogen": [{"nearest_O_Å": 2.399, "its_metals": "Zn at 1.56 Å (3 O), In at 2.21 Å (5 O)", "Bader_charge_e": -0.41}]}, "end_over_the_start_eV": {"r²SCAN": 0.79, "HSE06": 0.82, "DD-PBE0": 0.82, "HISS": 0.83, "HSE06, relaxed": 0.81}, "barrier_eV": {"r²SCAN": 1.08, "HSE06": 1.13, "DD-PBE0": 1.14, "HISS": 1.22, "HSE06, relaxed": 1.13}, "barrier's_range_across_methods": {"eV": 0.14, "percent_of_their_mean": 13}, "zero-point_change_eV": -0.02, "rates": {"100 °C": {"prefactor_THz": 4.6, "log10_of_the_rate_per_second": {"r²SCAN": -1.9, "HSE06": -2.6, "DD-PBE0": -2.8, "HISS": -3.8, "HSE06, relaxed": -2.6}, "range_in_decades": 1.9, "H's_rate_over_D's": 1.0}, "250 °C": {"prefactor_THz": 4.6, "log10_of_the_rate_per_second": {"r²SCAN": 2.3, "HSE06": 1.8, "DD-PBE0": 1.7, "HISS": 0.9, "HSE06, relaxed": 1.8}, "range_in_decades": 1.4, "H's_rate_over_D's": 1.0}, "400 °C": {"prefactor_THz": 4.6, "log10_of_the_rate_per_second": {"r²SCAN": 4.6, "HSE06": 4.2, "DD-PBE0": 4.1, "HISS": 3.5, "HSE06, relaxed": 4.2}, "range_in_decades": 1.1, "H's_rate_over_D's": 1.0}}}, {"hop": "from H on metal to a hydroxyl", "saddles_on_the_way": 1, "H_moves_Å": [2.23], "film's_change": {"furthest_move": "O by 0.45 Å"}, "saddle": {"its_unstable_mode_moves_most": "H", "hydrogen": [{"nearest_O_Å": 1.468, "its_metals": "In at 2.25 Å (5 O), In at 2.33 Å (5 O)", "Bader_charge_e": -0.07}], "atoms_within_3.5_Å_of_the_moving_H_xyz": "H 0.00 0.00 0.00; O -1.04 0.83 -0.62; In 2.08 0.35 0.78; Zn -1.95 0.54 1.01; In 0.83 -2.16 -0.24; O 1.63 1.34 -1.20; Zn 0.03 2.49 -0.73; O 0.14 -1.55 -2.19; Zn 0.98 0.20 -2.69; O -1.84 -1.20 1.99; O 2.81 -1.67 0.33; In 0.15 -1.12 3.10; O 0.12 -2.84 1.77; In -2.30 0.67 -2.51", "imaginary_wavenumber_cm⁻¹": 1362}, "end": {"hydrogen_is": "a hydroxyl", "hydrogen": [{"nearest_O_Å": 0.984, "next_O_Å": 1.92, "between_those_O_Å": 2.86, "nearest_O's_metals": "Zn at 1.95 Å (4 O), Zn at 2.05 Å (4 O), In at 2.34 Å (5 O)", "Bader_charge_e": 0.59}], "trapped_electrons": {"of_the_highest_filled_level": "In with 5 O has 15% (and gains 0.53 e), In with 5 O has 8% (and gains 0.27 e)", "closest_of_those_metals": "In–In at 2.99 Å, against 3.14 in the perfect film"}}, "end_over_the_start_eV": {"r²SCAN": -0.03, "HSE06": -0.01, "DD-PBE0": 0.05, "HISS": 0.29, "HSE06, relaxed": -0.06}, "barrier_eV": {"r²SCAN": 1.2, "HSE06": 1.28, "DD-PBE0": 1.32, "HISS": 1.55, "HSE06, relaxed": 1.27}, "barrier's_range_across_methods": {"eV": 0.35, "percent_of_their_mean": 27}, "zero-point_change_eV": -0.08, "rates": {"100 °C": {"prefactor_THz": 530.0, "log10_of_the_rate_per_second": {"r²SCAN": -1.5, "HSE06": -2.5, "DD-PBE0": -3.1, "HISS": -6.2, "HSE06, relaxed": -2.5}, "range_in_decades": 4.7, "H's_rate_over_D's": 4.6}, "250 °C": {"prefactor_THz": 140.0, "log10_of_the_rate_per_second": {"r²SCAN": 2.6, "HSE06": 1.8, "DD-PBE0": 1.4, "HISS": -0.8, "HSE06, relaxed": 1.9}, "range_in_decades": 3.4, "H's_rate_over_D's": 2.2}, "400 °C": {"prefactor_THz": 89.0, "log10_of_the_rate_per_second": {"r²SCAN": 5.0, "HSE06": 4.4, "DD-PBE0": 4.1, "HISS": 2.3, "HSE06, relaxed": 4.4}, "range_in_decades": 2.6, "H's_rate_over_D's": 1.8}}, "notes": ["At the end, in r²SCAN, the highest filled level lies over the conduction edge or within 0.3 eV of it, so in a larger cell the band may take its electrons."]}, {"hop": "from H on metal to a hydroxyl", "saddles_on_the_way": 2, "H_moves_Å": [2.06], "film's_change": {"furthest_move": "O by 0.78 Å", "move_over_0.5_Å": "1 O, 1 In and 1 Zn", "bonds_broken": "1 In–O and 1 Zn–O", "bonds_made": "1 In–O and 1 Ga–O"}, "saddle": {"its_unstable_mode_moves_most": "H", "hydrogen": [{"nearest_O_Å": 1.469, "its_metals": "In at 1.91 Å (4 O), In at 2.35 Å (5 O)", "Bader_charge_e": -0.09}], "atoms_within_3.5_Å_of_the_moving_H_xyz": "H 0.00 0.00 0.00; O 0.37 1.04 -0.97; In 1.26 0.00 1.44; In -0.08 -2.35 0.12; Zn -0.10 -0.08 -2.53; O -0.86 -1.72 -1.78; Zn -1.14 2.33 -0.53; O 1.93 -2.06 0.73; O -2.65 1.13 -0.48; Zn -2.84 0.20 1.14; O 1.06 1.84 2.23; In 2.47 1.45 -1.29; O 3.18 0.45 0.69", "imaginary_wavenumber_cm⁻¹": 1286}, "end": {"hydrogen_is": "a hydroxyl", "hydrogen": [{"nearest_O_Å": 0.984, "next_O_Å": 2.64, "between_those_O_Å": 2.95, "nearest_O's_metals": "Zn at 2.04 Å (4 O), Zn at 2.17 Å (4 O), In at 2.21 Å (5 O)", "Bader_charge_e": 0.51}], "trapped_electrons": {"of_the_highest_filled_level": "In with 4 O has 16% (and gains 0.70 e), In with 5 O has 10% (and gains 0.35 e)", "closest_of_those_metals": "In–In at 2.84 Å, against 3.14 in the perfect film"}}, "end_over_the_start_eV": {"r²SCAN": 0.49, "HSE06": 0.38, "DD-PBE0": 0.4, "HISS": 0.47, "HSE06, relaxed": 0.36}, "barrier_eV": {"r²SCAN": 1.31, "HSE06": 1.32, "DD-PBE0": 1.35, "HISS": 1.5, "HSE06, relaxed": 1.32}, "barrier's_range_across_methods": {"eV": 0.19, "percent_of_their_mean": 14}, "zero-point_change_eV": -0.02, "rates": {"100 °C": {"prefactor_THz": 15.0, "log10_of_the_rate_per_second": {"r²SCAN": -4.5, "HSE06": -4.6, "DD-PBE0": -5.0, "HISS": -7.0, "HSE06, relaxed": -4.7}, "range_in_decades": 2.5, "H's_rate_over_D's": 3.4}, "250 °C": {"prefactor_THz": 6.3, "log10_of_the_rate_per_second": {"r²SCAN": 0.2, "HSE06": 0.1, "DD-PBE0": -0.2, "HISS": -1.6, "HSE06, relaxed": 0.1}, "range_in_decades": 1.8, "H's_rate_over_D's": 2.0}, "400 °C": {"prefactor_THz": 4.8, "log10_of_the_rate_per_second": {"r²SCAN": 2.9, "HSE06": 2.8, "DD-PBE0": 2.6, "HISS": 1.5, "HSE06, relaxed": 2.8}, "range_in_decades": 1.4, "H's_rate_over_D's": 1.7}}}]}], "note_on_the_runs": "A run of rough relaxations has up to four, with the time of all and the steps of the longest.", "run_times": ["rough r²SCAN relaxations of a search, in our DFT code, 9 runs (168 atoms): 312 to 664 s each on 8 vCPUs (AMD EPYC).", "rough r²SCAN bands, with their saddles and descents, in our DFT code, 19 runs (168 atoms): 416 to 2,372 s each on 8 vCPUs (AMD EPYC).", "r²SCAN saddle search and single point, in our DFT code, 4 runs (168 atoms): 238 to 329 s each on 8 vCPUs (AMD EPYC).", "single points in HSE06, DD-PBE0, HISS, with the search for lower states, in our DFT code, 6 runs (168 atoms): 39 to 97 s each on one H200.", "HSE06 saddle search and single point, in our DFT code, 3 runs (168 atoms): 32 s each on one H200.", "r²SCAN relaxation and single point, in our DFT code, 3 runs (168 atoms): 252 to 358 s each on 8 vCPUs (AMD EPYC, Intel Xeon).", "HSE06 relaxation and single point, in our DFT code, 3 runs (168 atoms): 24 to 31 s each on one H200.", "the whole cell's rough r²SCAN force constants, by finite differences, in our DFT code, 4 runs (168 atoms): 179 to 202 s each on one H200."]}